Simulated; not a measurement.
{"series": "Local modes of S_Ge–O_i in germanium, by charge", "what_changes": "the charge", "about": "These values are gathered from the members' own records, and the series may have further members that aren't given here. A pair of members is compared in the methods that have both. The methods disagree on it if two put it in opposite orders, each by more than any stated margin, and it's otherwise too close to tell if one is within that margin. Signs are counted likewise. A percentage is null where the mean size is within the margin. Agreement between methods doesn't show that they're right.", "quantities": [{"quantity": "the harmonic wavenumber of the highest local vibrational mode of the defect's light atoms and their neighbours, in cm⁻¹", "methods_and_checks": ["Plane-wave PAW DFT in VASP, by finite displacements, in cells of 64 to 224 sites. Each method relaxes the defect itself, on one fixed lattice. A mode counts as local only outside the host's phonon bands, so a defect with none may still vibrate faster than one whose mode lies in a gap between them. Another method's value is for the mode that is highest in r²SCAN, though it may not be that method's own highest. It's r²SCAN's value times their ratio, which may be from a smaller cell or fewer k-points. A small v is a vacancy. For modes of heavier atoms, r²SCAN passed a check against 45 measured lines in semiconductors, with none in an oxide. It found no mode for one. Its harmonic values of the rest were 2.0% off on average and 9% at worst, and its changes between defects in one host were 8% off, with the right sign in 269 of the 270 that were over 3%. HSE06 was about 2% off, and PBEsol and RPBE 3 to 4% too low."], "members": [{"member": "0", "note": "In r²SCAN it lies 179% above the host's phonon bands. The light atom with the largest share is O (90%), which is nearest to Ge at 1.75 Å and Ge at 1.80 Å.", "r²SCAN": 828.0, "HSE06": 847.0, "PBEsol": 775.0, "RPBE": 759.0}, {"member": "+1", "note": "In r²SCAN it lies 182% above the host's phonon bands. The light atom with the largest share is O (91%), which is nearest to Ge at 1.76 Å and Ge at 1.80 Å.", "r²SCAN": 836.0, "HSE06": 862.0, "PBEsol": 791.0, "RPBE": 773.0}, {"member": "+2", "note": "In r²SCAN it lies 183% above the host's phonon bands. The light atom with the largest share is O (90%), which is nearest to Ge at 1.75 Å and Ge at 1.80 Å.", "r²SCAN": 839.0, "HSE06": 861.0, "PBEsol": 794.0, "RPBE": 775.0}], "agreement": {"margin": 10.0, "all methods": {"on_each_member's_sign": {"agree": 3, "disagree": 0}, "on_each_pair's_order": {"agree": 1, "disagree": 0, "too_close_to_tell": 2}}, "HSE06 against r²SCAN": {"on_each_member's_sign": {"agree": 3, "disagree": 0}, "on_each_pair's_order": {"agree": 1, "disagree": 0, "too_close_to_tell": 2}, "mean_difference": 22.3, "mean_absolute_difference_as_percent_of_the_mean_size": 2.7, "mean_absolute_difference_in_changes_between_members_as_percent_of_their_mean_size": null}, "PBEsol against r²SCAN": {"on_each_member's_sign": {"agree": 3, "disagree": 0}, "on_each_pair's_order": {"agree": 1, "disagree": 0, "too_close_to_tell": 2}, "mean_difference": -47.7, "mean_absolute_difference_as_percent_of_the_mean_size": 5.7, "mean_absolute_difference_in_changes_between_members_as_percent_of_their_mean_size": null}, "RPBE against r²SCAN": {"on_each_member's_sign": {"agree": 3, "disagree": 0}, "on_each_pair's_order": {"agree": 1, "disagree": 0, "too_close_to_tell": 2}, "mean_difference": -65.3, "mean_absolute_difference_as_percent_of_the_mean_size": 7.8, "mean_absolute_difference_in_changes_between_members_as_percent_of_their_mean_size": null}}}]}